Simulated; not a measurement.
{"series": "Adsorption of the methylaluminium chlorides on a free monolayer of MoS₂, beyond DFT", "what_changes": "the number of Cl", "about": "These values are gathered from the members' own records, and the series may have further members that aren't given here. A pair of members is compared in the methods that have both. The methods disagree on it if two put it in opposite orders, each by more than any stated margin, and it's otherwise too close to tell if one is within that margin. Signs are counted likewise. A percentage is null where the mean size is within the margin. Agreement between methods doesn't show that they're right.", "quantities": [{"quantity": "adsorption energy, in eV", "methods_and_checks": ["Plane-wave PAW DFT, with one adsorbate in a periodic slab's cell. A learned potential proposed the poses, r²SCAN+rVV10 relaxed the best, and the other functionals took its lowest structure, which they relaxed again on metals and left as it was elsewhere, so another form may be lower in them. Each value is for the lowest structure found in which the adsorbate stays whole, counted from the clean slab and the free adsorbate, and is negative for binding. A member that reacted in every start, or in effect in its lowest structure, is missing. Reactions weren't searched for and no barrier was calculated, so a member with no remark on a lower product may be only metastable too. Members can also differ in their cell, as each one's coverage shows, and unlike surfaces in their slab's thickness and in how fully they're ended. The methods beyond DFT are single points on r²SCAN+rVV10's structures. The RPA takes the whole slab and PBEsol's orbitals, and rSE adds renormalised single excitations. A CCSD(T)-corrected value is RPA+rSE's on the slab, or failing that r²SCAN+rVV10's, plus CCSD(T)'s difference from it on a capped cluster."], "members": [{"member": "AlMe3", "note": "0.7 per nm²; Al partly bonded to the surface's S at 2.80 Å; counted from the monomer, though its vapour can be largely dimers; in r²SCAN+rVV10 its class is unchecked against measurements; in RPA+rSE its class is unchecked against measurements", "RPA+rSE": -0.55, "RPA": -0.4, "r²SCAN+rVV10": -0.54, "rev-vdW-DF2": -0.51, "RPBE-D3": -0.59, "HSE06-D3": -0.78, "ωB97M-V": -0.61}, {"member": "AlMe2Cl", "note": "0.7 per nm²; Al partly bonded to the surface's S at 2.73 Å; counted from the monomer, though its vapour can be largely dimers; in r²SCAN+rVV10 its class is unchecked against measurements; in RPA+rSE its class is unchecked against measurements", "RPA+rSE": -0.59, "RPA": -0.43, "r²SCAN+rVV10": -0.57, "rev-vdW-DF2": -0.54, "RPBE-D3": -0.62, "HSE06-D3": -0.84, "ωB97M-V": -0.64}, {"member": "AlCl3", "note": "0.7 per nm²; Al bonded to the surface's S at 2.52 Å; counted from the monomer, though its vapour can be largely dimers; in r²SCAN+rVV10 its class is unchecked against measurements; in RPA+rSE its class is unchecked against measurements", "RPA+rSE": -0.78, "RPA": -0.59, "r²SCAN+rVV10": -0.75, "rev-vdW-DF2": -0.71, "RPBE-D3": -0.81, "HSE06-D3": -1.09, "ωB97M-V": -0.8}], "agreement": {"margin": 0.05, "all methods": {"on_each_member's_sign": {"agree": 3, "disagree": 0}, "on_each_pair's_order": {"agree": 2, "disagree": 0, "too_close_to_tell": 1}}, "RPA against RPA+rSE": {"on_each_member's_sign": {"agree": 3, "disagree": 0}, "on_each_pair's_order": {"agree": 2, "disagree": 0, "too_close_to_tell": 1}, "mean_difference": 0.167, "mean_absolute_difference_as_percent_of_the_mean_size": 26.0, "mean_absolute_difference_in_changes_between_members_as_percent_of_their_mean_size": 17.4}, "r²SCAN+rVV10 against RPA+rSE": {"on_each_member's_sign": {"agree": 3, "disagree": 0}, "on_each_pair's_order": {"agree": 2, "disagree": 0, "too_close_to_tell": 1}, "mean_difference": 0.02, "mean_absolute_difference_as_percent_of_the_mean_size": 3.1, "mean_absolute_difference_in_changes_between_members_as_percent_of_their_mean_size": 8.7}, "rev-vdW-DF2 against RPA+rSE": {"on_each_member's_sign": {"agree": 3, "disagree": 0}, "on_each_pair's_order": {"agree": 2, "disagree": 0, "too_close_to_tell": 1}, "mean_difference": 0.0533, "mean_absolute_difference_as_percent_of_the_mean_size": 8.3, "mean_absolute_difference_in_changes_between_members_as_percent_of_their_mean_size": 13.0}, "RPBE-D3 against RPA+rSE": {"on_each_member's_sign": {"agree": 3, "disagree": 0}, "on_each_pair's_order": {"agree": 2, "disagree": 0, "too_close_to_tell": 1}, "mean_difference": -0.0333, "mean_absolute_difference_as_percent_of_the_mean_size": 5.2, "mean_absolute_difference_in_changes_between_members_as_percent_of_their_mean_size": 4.3}, "HSE06-D3 against RPA+rSE": {"on_each_member's_sign": {"agree": 3, "disagree": 0}, "on_each_pair's_order": {"agree": 2, "disagree": 0, "too_close_to_tell": 1}, "mean_difference": -0.263, "mean_absolute_difference_as_percent_of_the_mean_size": 41.1, "mean_absolute_difference_in_changes_between_members_as_percent_of_their_mean_size": 34.8}, "ωB97M-V against RPA+rSE": {"on_each_member's_sign": {"agree": 3, "disagree": 0}, "on_each_pair's_order": {"agree": 2, "disagree": 0, "too_close_to_tell": 1}, "mean_difference": -0.0433, "mean_absolute_difference_as_percent_of_the_mean_size": 6.8, "mean_absolute_difference_in_changes_between_members_as_percent_of_their_mean_size": 17.4}}}]}